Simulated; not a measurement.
{"reaction": "In(CH3)(OH)2 + H2O → In(OH)3 + CH4", "what": "Protolysis in the gas: the OH of H2O takes the place of CH3 on In, and that leaves with its H.", "about": "One reaction of two uncharged molecules in the gas. The first is a precursor for atomic layer or chemical vapour deposition, a fragment of one or the product of its earlier exchanges, and the other a co-reactant, etchant, by-product or radical that it may meet. Such reactions run where doses overlap, and are only analogues of those on a surface. The reaction was listed by rule, so the same pair may react faster in another way, and its molecules may never have been made. Each is taken as a monomer, though some, such as BH3 and many of Al's, dimerise. Formulas show which atoms are joined, and no multiple bonds.", "method": {"program": "PySCF 2.15.1, in Gaussian basis sets with density fitting. Elements beyond Kr have scalar-relativistic core potentials, and lighter ones no relativity.", "search": "The learned potential OrbMol-v2 searched each molecule's shapes, conformers and spins. It sought the path from random guesses with the bonds half made, and by drawing the free molecules together, and followed each saddle down on both sides. Isomers of one complex are taken to interconvert freely.", "structures": "The lowest few forms of each molecule and the lowest path's saddles were relaxed in ωB97X-D3(BJ), in def2-TZVP with def2-SVP on C and H. So were that path's intermediates, and the reactants' complex and the deepest one where the potential binds them by over 34 kJ/mol, in one whole spin. That functional also gave the harmonic vibrations (by finite differences), the dipoles, the Mayer bond orders and the Hirshfeld charges, whose free atoms are spherical, spin-restricted Hartree–Fock ones.", "energies": "Single points on those structures in def2-TZVPD, with no counterpoise correction. ωB97M-V is the main method, and each molecule has the spin that is lowest in it. Open shells are unrestricted, and so is a singlet saddle, pair's complex or molecule with a partly filled d shell, where ωB97X-D3(BJ) finds that lower. Those states were tested for stability only in that functional, from which the others start. The d⁰ molecules of Cr, Ru and Os were tested too, unless a doubt says otherwise, but are taken as open shells only where all four functionals prefer that by 8 kJ/mol or more, since exact exchange favours it. Other singlet molecules are restricted and untested. r²SCAN has no exact exchange, and usually puts barriers too low. Spin–orbit coupling is left out, but for the levels of free O, OH and halogen atoms, which are from separate first-order PBE0 runs in our DFT code.", "CCSD(T)": "On restricted Hartree–Fock orbitals with a frozen core, in def2-TZVPP, plus MP2's change on going to def2-QZVPP. It isn't extrapolated to a complete basis. Transition metals' outer s and p shells, and the d shells of Ga to Br and In to I, are correlated in these valence bases with no counterpoise correction, which overbinds their saddles and complexes (by up to 26 kJ/mol, or 39%, in a few tests in MP2).", "thermal_terms": "Ideal gases at 1 bar, of rigid rotors with unscaled harmonic vibrations, each in one conformer. The entropy of modes under about 100 cm⁻¹ is damped by Grimme's formula. All the methods share these terms.", "rates": "Transition-state theory from the free reactants over each saddle, with Eckart's tunnelling. That is in series with their meeting, as hard spheres 5 Å across, and with the products' parting, by detailed balance with such a meeting (or for a single product, with its falling apart at kT/h). They're forward rates, in the limit of high pressure, with any complex in a steady state. An error of 10 kJ/mol changes one eightfold at 300 °C. The shared entropies' error can be tenfold too, and isn't in the spread."}, "known_errors": ["Against measurements on small molecules, ωB97M-V missed three of our five marks. Its reaction enthalpies are off by 7 kJ/mol on average (8%) in 27 cases with no transition metal, which passed, and by 20 (24%) in 14 with one, which missed. Its 16 rates of abstraction are off threefold on average, which passed. Its 12 other rates are off twentyfold, and their changes between like cases by 106%, which missed. The worst are its only two of transition metals: Ti(NMe2)4 with NH3 is ten million times too slow, for no known reason, and Fe(CO)4 with H2, which changes spin, 20,000 times too fast. Its 20 activation energies are off by 7 kJ/mol (42%), which missed. In that order CCSD(T), which lacks that Ti case, is off by 6%, 16%, elevenfold, eightfold and 21%. Four more cases have no calculated rate. Nearly all the rates are of silanes and germanes, and none is of Mo, W, Ru, Rh or Ir, nor of an exchange between centres, a silylation, an addition to an oxo or a transfer of O.", "In 47 random cases with a rate, most of them small, a separate search from other random starts gave one over ten times higher in 1 (2%), by 300,000 times, and over ten times lower in 2.", "DFT refines only the potential's lowest saddle for a stage, unless that fails. "], "molecules": {"In(CH3)(OH)2": {"spin": "singlet", "reacting_bonds": ["In–C 2.12 Å, order 1.08"], "charges_e": ["In +0.73"], "dipole_D": 3.13, "symmetry_number": 1}, "H2O": {"spin": "singlet", "reacting_bonds": ["H–O 0.96 Å, order 1.00"], "dipole_D": 2.05, "symmetry_number": 2}, "In(OH)3": {"spin": "singlet", "reacting_bonds": ["In–O 1.97 Å, order 1.04"], "charges_e": ["In +0.83"], "dipole_D": 0.01, "symmetry_number": 3}, "CH4": {"spin": "singlet", "reacting_bonds": ["H–C 1.10 Å, order 1.00"], "dipole_D": 0.0, "symmetry_number": 12}}, "reaction_enthalpy_at_298_K_kJ_mol": {"ωB97M-V": -29.7, "PW6B95-D3(BJ)": -31.7, "PBE0-D3(BJ)": -26.4, "r²SCAN-D4": -35.5, "CCSD(T)": -31.2, "range": "9.1 kJ/mol, 29% of their mean size", "signs": "agree"}, "of_which_zero_point_kJ_mol": 2.0, "reaction_entropy_at_298_K_J_mol_K": -24.4, "ωB97M-V_reaction_free_energy_at_1_bar_kJ_mol": {"100 °C": -20.9, "200 °C": -18.8, "300 °C": -16.7, "400 °C": -14.6}, "paths": [{"whole_spin": "singlet", "tries": 312, "path": "The lowest found. A lower one may exist.", "stages": [{"saddle_between": "the reactants' complex and the products' complex, by descents in DFT", "imaginary_mode_cm-1": "1463i", "enthalpy_over_the_free_reactants_at_298_K_kJ_mol": {"ωB97M-V": 78.0, "PW6B95-D3(BJ)": 81.0, "PBE0-D3(BJ)": 71.9, "r²SCAN-D4": 60.4, "CCSD(T)": 78.0, "range": "20.6 kJ/mol, 28% of their mean size", "signs": "agree"}, "of_which_zero_point_kJ_mol": -4.9, "entropy_at_298_K_J_mol_K": -145.1, "parting": ["In–C 2.36 Å, order 0.57", "H–O 1.26 Å, order 0.41"], "forming": ["In–O 2.15 Å, order 0.54", "H–C 1.41 Å, order 0.47"], "charge_on_the_first_reactants_atoms_e": 0.08, "structure_Å": "In 0.00 0.00 0.00; C 1.48 -1.31 -1.29; H 2.19 -0.46 -1.36; H 1.54 -1.81 -2.27; H 1.84 -2.03 -0.54; O -0.21 -0.58 1.88; H -0.45 -1.51 1.96; O 0.18 1.91 -0.48; H 0.11 2.50 0.28; O -1.14 -1.08 -1.46; H 0.10 -1.27 -1.58; H -1.56 -0.59 -2.18"}], "lowest_complexes_found": [{"what": "the reactants' complex", "enthalpy_over_the_free_reactants_at_298_K_kJ_mol": {"ωB97M-V": -62.9, "PW6B95-D3(BJ)": -57.5, "PBE0-D3(BJ)": -59.2, "r²SCAN-D4": -65.1, "range": "7.6 kJ/mol, 12% of their mean size", "signs": "agree"}, "entropy_at_298_K_J_mol_K": -133.4, "parting": ["In–C 2.12 Å, order 1.09", "H–O 0.98 Å, order 0.92"], "forming": ["In–O 2.35 Å, order 0.37", "H–C 4.09 Å, order 0.00"], "charge_on_the_first_reactants_atoms_e": -0.12}]}], "rates": {"°C": [100, 200, 300, 400], "log10_rate_constant_cm3_per_molecule_and_s": {"ωB97M-V": [-24.2, -22.0, -20.5, -19.4], "PW6B95-D3(BJ)": [-24.6, -22.3, -20.8, -19.6], "PBE0-D3(BJ)": [-23.3, -21.3, -19.9, -18.9], "r²SCAN-D4": [-21.7, -20.1, -18.9, -18.0], "CCSD(T)": [-24.2, -22.0, -20.5, -19.4], "range": [2.9, 2.2, 1.9, 1.6]}, "ωB97M-V_log10_chance_per_collision": [-14.9, -12.8, -11.3, -10.2], "ωB97M-V_limited_at_300_°C_by": "a saddle", "ωB97M-V_tunnelling_factor_at_the_highest_saddle": [5.5, 2.6, 1.9, 1.6]}, "run_times": ["search over shapes, conformers and spins, with the learned potential OrbMol-v2, 4 runs (3 to 9 atoms): 9 to 29 s each on 4 vCPUs (AMD EPYC, Intel Xeon).", "ωB97X-D3(BJ) relaxations and vibrations, and single points in four functionals, in PySCF, 3 runs (3 to 9 atoms): 15 to 193 s each on 4 vCPUs (AMD EPYC).", "ωB97X-D3(BJ) relaxations and vibrations, and single points in four functionals, in PySCF (7 atoms): 156 s on 8 vCPUs (AMD EPYC).", "search for a reaction's path, with the learned potential OrbMol-v2, 2 runs (12 atoms): 356 to 507 s each on 16 vCPUs (AMD EPYC).", "ωB97X-D3(BJ) saddle search and vibrations, and single points in four functionals, in PySCF (12 atoms): 3,538 s on 8 vCPUs (AMD EPYC).", "ωB97X-D3(BJ) relaxation of a complex, its vibrations, and single points in four functionals, in PySCF (12 atoms): 341 s on 8 vCPUs (Intel Xeon).", "CCSD(T) in a triple-zeta basis, and MP2 in that and a quadruple-zeta one, in PySCF (12 atoms): 322 s on 16 vCPUs (AMD EPYC).", "CCSD(T) in a triple-zeta basis, and MP2 in that and a quadruple-zeta one, in PySCF, 2 runs (7 to 9 atoms): 100 to 415 s each on 8 vCPUs (AMD EPYC, Intel Xeon).", "CCSD(T) in a triple-zeta basis, and MP2 in that and a quadruple-zeta one, in PySCF, 2 runs (3 to 5 atoms): 5 to 7 s each on 4 vCPUs (AMD EPYC)."]}